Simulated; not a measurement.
{"formula": "MnPd4Au", "space_group": "Cmmm", "property": "magnetic ground state among collinear orders", "method": {"name": "r²SCAN", "program": "dft", "known_error": "On metals of V to Ni other than oxides and halides in our tests, it told rightly whether a magnet has a net moment or is an antiferromagnet in 82 of 96, made strong magnets' net moments 14% too large on average, and gave moments to 13 of 22 that have no magnetic order. Its competing phases and elements may have used one too. Put on one zero, their energies agreed within 0.13 meV per atom in nine of ten, but about one magnetic run in fifty ended in another state."}, "notes": ["The moments are spins alone, and a site's is that within a sphere whose radius is about 0.4 of its atom's shortest bond.", "A label such as Pd1 counts that element's sites, in the structure's order.", "The values with spin–orbit coupling rest on a further run, with no atom moved and the spins started along c. All the others leave it out.", "Plain r²SCAN's moments in the antiferromagnetic metals that we tested were about right where the measured ones are large, but 1 to 2 μB too high where those are about 2 μB or less. Plain r²SCAN also gives moments, small or large, to many metals that have no magnetic order."], "caution": "Some of these results are doubtful; see the notes after them.", "structure": {"cell": {"a": 3.947, "b": 11.729, "c": 3.967}, "sites": [["Mn", "2a", 0, 0, 0], ["Pd", "4i", 0, 0.3347, 0], ["Pd", "4j", 0, 0.167, 0.5], ["Au", "2c", 0.5, 0, 0.5]], "relaxed_in": "r²SCAN", "starting_structure": "a guess, made by putting other elements into another crystal's structure, and relaxing or resizing it with learned potentials"}, "values": {"magnetic_order": "antiferromagnetic", "kind_of_order_is_decided_in_this_method": true, "net_moment_μB_per_formula_unit": 0.0, "site_moments_μB": {"Mn": [4.25, -4.25], "Pd1": [0.06, -0.06]}, "with_spin_orbit": {"sizes_of_spin_moments_μB": {"Mn": 4.24}}, "without_it_on_the_same_k_points": {"sizes_of_spin_moments_μB": {"Mn": 4.24}}, "list_of_orders": [{"order": "the ground state's order (spins opposed in none of the Mn–Mn pairs at 3.95 Å, all at 3.97 Å and none at 6.19 Å)", "energy_meV_per_magnetic_atom": -7.9}, {"order": "spins opposed in all of the Mn–Mn pairs at 3.95 Å, none at 3.97 Å and half at 6.19 Å", "energy_meV_per_magnetic_atom": -0.4}, {"order": "parallel spins", "energy_meV_per_magnetic_atom": 0}, {"order": "spins opposed in none of the Mn–Mn pairs at 3.95 Å, none at 3.97 Å and all at 6.19 Å", "energy_meV_per_magnetic_atom": 0.1}]}, "ground_state": {"method": "r²SCAN", "program": "dft", "energy_above_hull_meV_per_atom": 4}, "notes_on_the_results": {"notes": ["By their coarse meshes of k-points, the list's energies can be several meV off.", "Spins are parallel out to 3.95 Å, and opposed in all of the Mn–Mn pairs at 3.97 Å and in all at 5.60 Å. The spins form alternating (001) layers, 4.0 Å apart.", "This is the lowest state found from seven collinear starts. The list's distances and energies, per Mn, are from rougher runs with fewer k-points, on the structure relaxed from parallel spins. With the full k-points, and relaxed only where that promised a gain, this state lies 9.9 meV per Mn below parallel spins. Relaxing this order promised next to no gain, so its structure is the one to which the parallel start relaxed. The list leaves out further states, from +12.2 up."]}}